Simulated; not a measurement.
{"title": "Electromigration barriers: the Si vacancy in CaSi", "crystal": {"formula": "CaSi", "structure": "CrB type", "space group": "Cmcm (63)", "r²SCAN conventional cell's edges in Å, and its angles": [4.544, 10.696, 3.901, 90.0, 90.0, 90.0]}, "method": "Plane-wave PAW DFT in our DFT code, in a periodic cell of 96 sites, at the perfect crystal's lattice at 0 K, with no spin–orbit coupling or zero-point energy. The learned potential PET-MAD proposed the starting structures, and gives none of the values. Structures and vibrations are r²SCAN's, without spin, with 0.25 eV of Gaussian smearing and k-points about 0.22 Å⁻¹ apart. Energies are single points on an interpolated mesh that is three times as fine, extrapolated from 0.15 eV of smearing to none, each with a search for lower electronic and magnetic states at 0.40 Å⁻¹. PBEsol and RPBE take those structures, scaled to their own volumes of the crystal. The smooth cutoff's middle is 360 eV in r²SCAN and 360 eV in the others. Each energy is corrected to zero pressure, by r²SCAN's stress and bulk modulus. The vibrations of the saddle of hop 6 were run separately, in 4 minutes on an H100, and aren't among its listed runs.", "lab_check": "This method missed its lab check. The main method differed from the measured values of 12 energies of vacancies' formation and migration by 12% on average; 5 elements' activation energies of self-diffusion by 3% on average; 5 elements' diffusion coefficients at high temperatures by a factor of 6.9 on average (all too low); 7 tracers' activation energies in compounds by 27% on average (5 too high); and 4 tracers' diffusion coefficients in compounds by a factor of 110 on average (all too low). Those are in Al, Co, Cu, Mo, MoSi2, Ni2Si, Ni3Al, NiAl, TiAl and W, and we found no firm value for Ru, Rh or Ir. Only the compounds' tracers were outside our limits. Compounds were taken as exactly stoichiometric, though a slight excess of one element can move their energies by more than these misses.", "our_tests": "In r²SCAN, in five or six crystals of high symmetry, cells of over twice the size moved 24 single defects' formation energies by 2% on average (0.13 eV at most), and 10 vacancies' barriers by 2% (0.08 eV). One of those cells' 9 searches for an interstitial missed its lowest form, by 0.2 eV. Denser k-points moved such energies by under 1% on average, and prefactors by up to threefold. A second search, on another potential, repeated 20 of 20 defects' barriers, and VASP's single points differed on 13 by under 1% on average (0.04 eV at most). A search can still miss a lower form or route. ", "about": "As this defect travels it carries 1 Si atom the other way. A migration barrier is the highest saddle of the lowest route found on which the defect advances without end, over the lowest form that has the same atoms, which needn't lie on that route. How much it carries depends on its number too, so the activation energy adds its formation energy, with atoms taken from or given to the bulk. That is an effective energy at 300 °C, with the chemical potentials that the bulk's single defects set at the exact composition. Rates are from classical harmonic transition-state theory, with the forms in equilibrium with each other, and are poor for barriers under about 0.15 eV. All methods use r²SCAN's vibrations of all the free atoms, in which any mode under 1.0 THz counts as that, but for a saddle's unstable one. Diffusion is that of a walk on the listed hops. A hop with no prefactor of its own takes that of r²SCAN's limiting one, and a form with no vibrations of its own takes the entropy of r²SCAN's lowest. The walk's count of parallel paths can be threefold off. The temperatures stand for a working chip, an accelerated test and the hottest step in making its wiring, at zero pressure. The current's force isn't calculated here. Lengths are in Å, volumes in Å³, charges in e and moments in μB. Bader charges are rough, and are left out where the program found their basins unstable.", "search": {"about": "The potential tried hops of near atoms of either element into an empty site, and of two in a chain where one alone fell back. The defect had to stay within about 5 Å across, with at most three further misplaced atoms or empty sites. It sought no saddle over 7 eV. r²SCAN screened the likely hops by single points, and refined the lowest routes by climbing-image elastic bands.", "on the potential": {"forms": 13, "elastic bands": 23}, "in r²SCAN": {"single points": 9, "relaxations": 4, "elastic bands": 10}}, "effective formation energy of its lowest form, eV": {"r²SCAN": 1.41, "PBEsol": 1.58, "RPBE": 1.23, "spread": "0.35 eV, or 25% of their mean size"}, "supercell": [[-9.0873, -10.6957, 0.0], [9.0873, -10.6957, 0.0], [-9.0873, 0.0, 11.703]], "perfect crystal, in r²SCAN": {"Si": {"mean Bader charge": -1.33, "mean Bader volume": 32.3}, "Ca": {"mean Bader charge": 1.33, "mean Bader volume": 15.1}}, "forms, with energies over each method's lowest": [{"form": 1, "energy, eV": {"r²SCAN": 0.0, "PBEsol": 0.0, "RPBE": 0.0}, "in r²SCAN": {"parts": [{"part": "Si vacancy", "neighbours": {"Si": "2 at 2.45", "Ca": "2 at 3.07, 4 at 3.11, 1 at 3.20"}, "neighbours in the perfect cell": {"Si": "2 at 2.44", "Ca": "4 at 3.09, 1 at 3.13, 2 at 3.17"}, "neighbours' mean Bader charges": {"Si": -1.79, "Ca": 1.31}}], "structure": {"elements, in order": "Si47Ca48", "positions": [[-11.3591, -11.3582, 8.7135], [-6.8224, -9.9705, 6.8242], [-6.8154, -11.4388, 4.8763], [-6.8911, -9.9596, 10.7277], [-6.8261, -11.4417, 8.7809], [-4.5443, -4.6217, 6.824], [-4.5455, -6.089, 4.8766], [-4.542, -4.601, 10.7277], [-4.5474, -6.0792, 8.7836], [-4.5423, -15.312, 6.8271], [-4.5456, -16.7848, 4.876], [-4.5403, -15.3195, 10.7277], [-4.5344, -16.7966, 8.7759], [-2.2718, -9.9774, 3.0064], [-2.2718, -11.3596, 1.0399], [-2.2718, -9.9614, 6.8756], [-2.2718, -11.4115, 4.9464], [-2.2718, -9.9554, 10.7277], [-2.2718, -11.4275, 8.7997], [-0.0014, -4.6164, 2.9254], [-0.0091, -6.1011, 0.9765], [-9.0866, -15.3175, 6.824], [0.0019, -6.089, 4.8766], [-9.0889, -15.2968, 10.7277], [-9.0835, -16.7749, 8.7836], [-6.8084, -9.9705, 2.9283], [-6.8048, -11.4418, 0.9716], [0.0007, -15.3176, 2.9285], [0.0038, -16.7749, 0.9688], [-9.0886, -4.6163, 6.827], [0.002, -16.7847, 4.876], [-9.0904, -4.6238, 10.7278], [-9.0964, -6.1009, 8.7759], [2.2648, -9.9705, 2.9283], [2.2611, -11.4417, 0.9715], [2.2787, -9.9705, 6.8242], [2.2718, -11.4388, 4.8763], [-15.827, -9.9597, 10.7277], [-6.8047, -0.746, 8.7809], [-4.5443, -15.3176, 2.9286], [-4.5474, -16.7749, 0.9688], [-4.5422, -4.6164, 2.9253], [-4.5344, -6.1011, 0.9765], [-2.2718, -20.6572, 2.8768], [6.8154, -11.4275, 0.9527], [-11.3591, -9.9772, 6.7461], [-11.3591, -11.4114, 4.806], [-11.359, -6.7588, 10.7276], [-11.3591, -14.5373, 8.7563], [-6.818, -6.8306, 6.8246], [-6.8155, -14.5632, 4.8763], [-6.8383, -6.8443, 10.7277], [-6.8217, -14.5614, 8.781], [-4.5093, -1.4804, 6.8196], [-4.5417, -9.221, 4.8995], [-13.5347, -12.1281, 10.7278], [-4.5645, -9.2144, 8.7926], [-4.548, -12.179, 6.8488], [-4.5417, -19.9167, 4.8529], [-4.5562, -12.1791, 10.7277], [-13.613, -9.2298, 8.7086], [-2.2718, -6.836, 2.9426], [-2.2718, -14.5373, 0.9964], [-2.2718, -6.8246, 6.8372], [-2.2718, -14.5642, 4.8767], [-11.3591, -17.5134, 10.7277], [-2.2718, -14.5538, 8.7698], [-9.0829, -12.179, 2.9038], [-0.0181, -9.2301, 1.0439], [-9.1217, -12.1761, 6.8195], [-0.0019, -9.221, 4.8995], [-9.1834, -12.1281, 10.7278], [0.0208, -9.2144, 8.7926], [-6.8128, -6.8306, 2.9278], [2.2781, -3.8658, 0.9715], [-0.0343, -12.1765, 2.9331], [0.0209, -19.9101, 0.9598], [0.0044, -12.179, 6.8488], [-9.0892, -9.221, 4.8529], [-9.0747, -1.4833, 10.7277], [-9.1051, -9.2297, 8.7086], [2.2692, -6.8306, 2.9279], [2.2656, -14.5615, 0.9715], [-6.8129, -17.5263, 6.8247], [-6.8154, -3.8675, 4.8762], [-6.7925, -17.54, 10.7277], [-6.8092, -3.8657, 8.781], [-4.5093, -12.1765, 2.9331], [4.5228, -9.2144, 0.9598], [4.5393, -12.179, 2.9037], [-4.5255, -9.2301, 1.0439], [-2.2718, -17.5203, 2.9153], [-2.2718, -3.8581, 0.9826], [-2.2718, -17.5317, 6.8098], [-2.2718, -3.8685, 4.8755]]}}}, {"form": 2, "energy, eV": {"r²SCAN": 3.04, "PBEsol": 3.19, "RPBE": 2.79}, "in r²SCAN": {"parts": ["Si vacancy", "Si vacancy", {"part": "Si interstitial", "neighbours": {"Si": "1 at 2.38", "Ca": "1 at 2.59, 1 at 2.66, 1 at 2.72, 1 at 2.89"}}], "the parts' distances from each other": [4.9, 3.17, 2.77], "other atoms far off any site, with that distance": [["Ca", 0.67]]}}, {"form": 3, "energy, eV": {"r²SCAN": 3.3, "PBEsol": 3.24, "RPBE": 2.98}, "in r²SCAN": {"parts": ["Si vacancy", "Si vacancy", {"part": "Si interstitial", "neighbours": {"Si": "1 at 2.44, 1 at 2.49", "Ca": "1 at 2.62, 1 at 2.67, 1 at 2.85, 1 at 2.86"}}], "the parts' distances from each other": [5.81, 4.03, 3.04], "other atoms far off any site, with that distance": [["Ca", 1.0]]}}, {"form": 4, "energy, eV": {"r²SCAN": 3.47, "PBEsol": 3.34, "RPBE": 3.11}, "in r²SCAN": {"parts": ["Si vacancy", "Si vacancy", {"part": "Si interstitial", "neighbours": {"Si": "1 at 2.38, 1 at 2.43", "Ca": "2 at 2.70, 1 at 2.98, 2 at 3.11"}}], "dumbbell": "Si and Ca share Ca's site, 2.70 Å apart.", "the parts' distances from each other": [5.81, 3.36, 3.56], "other atoms far off any site, with that distance": [["Ca", 1.39]]}}], "hops, with energies likewise": [{"hop": 1, "from form": 1, "to form": 1, "moves": ["Si goes 2.46 Å, from Si's site to Si's site"], "saddle, eV": {"r²SCAN": 0.68, "PBEsol": 0.54, "RPBE": 0.6}, "r²SCAN Vineyard prefactor from form 1, THz": 11.0}, {"hop": 2, "from form": 1, "to form": 2, "moves": ["Si goes 2.75 Å, from Si's site to off the sites"], "saddle, eV": {"r²SCAN": 3.1, "PBEsol": 3.16, "RPBE": 2.84}}, {"hop": 3, "from form": 1, "to form": 3, "moves": ["Si goes 3.03 Å along about ⟨012⟩, from Si's site to off the sites", "Ca goes 0.93 Å along about ⟨11-2⟩, from Ca's site to off the sites"], "saddle, eV": {"r²SCAN": 3.49, "PBEsol": 3.45, "RPBE": 3.17}}, {"hop": 4, "from form": 3, "to form": 4, "moves": ["Ca goes 1.88 Å along about ⟨122⟩"], "saddle, eV": {"r²SCAN": 3.53, "PBEsol": 3.4, "RPBE": 3.11}}, {"hop": 5, "from form": 1, "to form": 2, "moves": ["Si goes 3.15 Å, from Si's site to off the sites"], "saddle, eV": {"r²SCAN": 3.56, "PBEsol": 3.5, "RPBE": 3.19}, "r²SCAN Vineyard prefactor from form 1, THz": 52.0}, {"hop": 6, "from form": 1, "to form": 1, "moves": ["Si goes 4.86 Å, from Si's site to Si's site"], "saddle, eV": {"r²SCAN": 3.65, "PBEsol": 3.92, "RPBE": 3.42}, "r²SCAN Vineyard prefactor from form 1, THz": 30.0}], "directions": {"along a": {"the hops in one period of r²SCAN's route, each in some orientation and sense": [5, 2, 1], "limiting hop": {"r²SCAN": 5, "PBEsol": 5, "RPBE": 5}, "migration barrier, eV": {"r²SCAN": 3.56, "PBEsol": 3.5, "RPBE": 3.19, "spread": "0.37 eV, or 11% of their mean size"}, "activation energy, with its formation, eV": {"r²SCAN": 4.97, "PBEsol": 5.08, "RPBE": 4.42, "spread": "0.67 eV, or 14% of their mean size"}, "r²SCAN migration volume": 20.2, "rates": {"r²SCAN unstable mode, i THz": 3.9, "r²SCAN Vineyard prefactor from form 1, in the fixed cell, THz": 52.0, "prefactor with thermal expansion, as used, THz": 1900.0, "log10 of the passages over one such saddle each way, per second, over the number of defects in the lowest form": {"100 °C": {"r²SCAN": -32.8, "PBEsol": -32.0, "RPBE": -27.8, "spread": 5.0}, "300 °C": {"r²SCAN": -16.0, "PBEsol": -15.5, "RPBE": -12.7, "spread": 3.3}, "400 °C": {"r²SCAN": -11.4, "PBEsol": -10.9, "RPBE": -8.6, "spread": 2.8}}}, "log10 of the defect's own diffusion coefficient at 300 °C, in cm²/s": {"r²SCAN": -30.7, "PBEsol": -30.2, "RPBE": -27.4}, "limiting saddle, in r²SCAN": {"moving atoms": [{"element": "Si", "off the straight line": 0.21, "neighbours": {"Si": "1 at 2.56", "Ca": "1 at 2.59, 1 at 2.63, 1 at 2.85, 1 at 2.99"}, "Bader charge": -1.41, "Bader volume": 36.7}], "structure": {"elements, in order": "Si47Ca48", "positions": [[-11.3579, -11.5526, 8.609], [-6.8662, -9.9532, 6.8402], [-6.8134, -11.4002, 4.8714], [-6.9338, -9.9415, 10.7162], [-6.8472, -11.4288, 8.782], [-4.5698, -4.6441, 6.8603], [-4.5772, -6.1019, 4.955], [-4.5493, -4.6057, 10.7017], [-4.6078, -6.0945, 8.7915], [-4.559, -15.2574, 6.6836], [-4.5507, -16.7102, 4.7571], [-4.5359, -15.2857, 10.8992], [-2.8524, -17.6378, 8.8629], [-2.2709, -9.9186, 2.998], [-2.2676, -11.2483, 0.9796], [-2.2716, -9.9561, 6.8834], [-2.2693, -11.3702, 4.9309], [-2.2726, -9.9395, 10.7049], [-2.2837, -11.4338, 8.7971], [0.0119, -4.5756, 2.9878], [0.0878, -6.0437, 1.0939], [-9.0506, -15.3246, 6.8444], [0.0467, -6.0794, 4.9071], [-9.0614, -15.2856, 10.7185], [-8.9665, -16.7852, 8.7919], [-6.8184, -9.9549, 2.9164], [-6.8, -11.4345, 0.9588], [-0.0105, -15.2726, 2.896], [0.0249, -16.7515, 0.9563], [-9.1462, -4.6538, 6.8547], [0.0262, -16.7433, 4.8078], [-9.1303, -4.6493, 10.7557], [-9.4896, -6.198, 8.8143], [2.2712, -9.9647, 2.9445], [2.2549, -11.4106, 0.972], [2.3041, -9.955, 6.8337], [2.2646, -11.4382, 4.8884], [-15.8075, -9.9429, 10.7166], [-6.8, -0.7412, 8.7784], [-4.5488, -15.298, 2.8284], [-4.5513, -16.7694, 0.909], [-4.573, -4.6072, 3.0502], [-4.5675, -6.0265, 1.1347], [-2.2716, -20.6506, 2.8784], [6.8192, -11.3855, 0.9399], [-11.3624, -10.0987, 6.6586], [-11.3523, -11.5013, 4.7318], [-11.3042, -6.8476, 11.3758], [-11.3462, -14.5735, 8.7442], [-6.9198, -6.8484, 6.8621], [-6.7862, -14.5223, 4.8553], [-6.9104, -6.8462, 10.7182], [-6.7117, -14.5658, 8.7878], [-4.5308, -1.5292, 6.7869], [-4.5583, -9.2129, 4.9163], [-13.5352, -12.1585, 10.7205], [-4.5866, -9.2185, 8.7924], [-4.5525, -12.1834, 6.8191], [-4.5426, -19.9541, 4.8238], [-4.5613, -12.1905, 10.7533], [-13.4406, -9.3655, 8.7368], [-2.2707, -6.7942, 3.0815], [-2.2671, -14.5136, 0.9404], [-2.2549, -6.8267, 6.8718], [-2.2995, -14.5144, 4.8604], [-11.3411, -17.5085, 10.7017], [-2.4638, -14.6705, 8.7928], [-9.0693, -12.1771, 2.8751], [0.0404, -9.222, 1.1053], [-9.0921, -12.2098, 6.8015], [0.017, -9.2089, 4.9174], [-9.1825, -12.1383, 10.7124], [0.0525, -9.1988, 8.7909], [-6.8209, -6.8196, 2.9555], [2.2747, -3.8511, 0.9386], [-0.0451, -12.1494, 2.9299], [0.0318, -19.9005, 0.9426], [-0.0228, -12.1859, 6.8586], [-9.0887, -9.2591, 4.8188], [-9.0966, -1.4902, 10.7161], [-9.3657, -9.2306, 8.7551], [2.307, -6.8198, 2.9319], [2.2775, -14.526, 1.0051], [-6.7047, -17.4943, 6.7871], [-6.8532, -3.8665, 4.9324], [-6.7041, -17.4983, 10.7827], [-6.8582, -3.8676, 8.7907], [-4.5006, -12.1506, 2.9315], [4.5135, -9.2129, 0.9437], [4.5265, -12.1908, 2.8744], [-4.5644, -9.2153, 1.0684], [-2.273, -17.4913, 2.8193], [-2.2974, -3.7906, 1.053], [-2.2623, -17.6476, 6.3051], [-2.2693, -3.8725, 4.9435]]}}}, "along b": {"the hops in one period of r²SCAN's route, each in some orientation and sense": [5, 2, 1], "limiting hop": {"r²SCAN": 5, "PBEsol": 5, "RPBE": 5}, "energies and rates": "the same as along a", "log10 of the defect's own diffusion coefficient at 300 °C, in cm²/s": {"r²SCAN": -29.9, "PBEsol": -29.5, "RPBE": -26.7}}, "along c": {"the hops in one period of r²SCAN's route, each in some orientation and sense": [1, 1], "limiting hop": {"r²SCAN": 1, "PBEsol": 1, "RPBE": 1}, "migration barrier, eV": {"r²SCAN": 0.68, "PBEsol": 0.54, "RPBE": 0.6, "spread": "0.14 eV, or 23% of their mean size"}, "activation energy, with its formation, eV": {"r²SCAN": 2.09, "PBEsol": 2.12, "RPBE": 1.83, "spread": "0.29 eV, or 14% of their mean size"}, "r²SCAN migration volume": -4.1, "rates": {"r²SCAN unstable mode, i THz": 4.8, "r²SCAN Vineyard prefactor from form 1, in the fixed cell, THz": 11.0, "prefactor with thermal expansion, as used, THz": 5.2, "log10 of the passages over one such saddle each way, per second, over the number of defects in the lowest form": {"100 °C": {"r²SCAN": 3.5, "PBEsol": 5.4, "RPBE": 4.6, "spread": 1.9}, "300 °C": {"r²SCAN": 6.7, "PBEsol": 8.0, "RPBE": 7.5, "spread": 1.3}, "400 °C": {"r²SCAN": 7.6, "PBEsol": 8.7, "RPBE": 8.2, "spread": 1.1}}}, "log10 of the defect's own diffusion coefficient at 300 °C, in cm²/s": {"r²SCAN": -8.7, "PBEsol": -7.4, "RPBE": -8.0}, "limiting saddle, in r²SCAN": {"moving atoms": [{"element": "Si", "off the straight line": 0.0, "neighbours": {"Ca": "4 at 2.97", "Si": "2 at 3.01"}, "Bader charge": -1.71, "Bader volume": 44.8}], "structure": {"elements, in order": "Si47Ca48", "positions": [[-11.3592, -10.6952, 9.7525], [-6.792, -9.9605, 6.816], [-6.8188, -11.4313, 4.8721], [-6.8114, -9.9547, 10.7279], [-6.8113, -11.4367, 8.7771], [-4.5266, -4.5711, 6.8468], [-4.529, -6.064, 4.8898], [-4.5479, -4.6186, 10.7351], [-4.5362, -6.0698, 8.7778], [-4.5508, -15.3016, 6.8194], [-4.555, -16.7746, 4.8755], [-4.5361, -15.3215, 10.7271], [-4.548, -16.7728, 8.7699], [-2.2718, -9.9849, 2.9263], [-2.2717, -11.4523, 0.9621], [-2.2718, -9.9626, 6.8424], [-2.2718, -11.4063, 4.8953], [-2.2718, -9.9619, 10.7243], [-2.2718, -11.4295, 8.7806], [-0.0146, -4.6317, 2.9122], [-0.017, -6.1245, 0.955], [-9.1043, -15.2669, 6.8468], [-0.0147, -6.0641, 4.8898], [-9.0829, -15.3143, 10.735], [-9.0948, -16.7656, 8.7778], [-6.8121, -9.9601, 2.93], [-6.8389, -11.4307, 0.986], [0.0114, -15.3126, 2.9266], [0.0072, -16.7856, 0.9826], [-9.0801, -4.6059, 6.8194], [0.0114, -16.7746, 4.8755], [-9.0947, -4.6258, 10.7271], [-9.0829, -6.0771, 8.7699], [2.2685, -9.9601, 2.93], [2.2952, -11.4308, 0.986], [2.2484, -9.9607, 6.816], [2.2752, -11.4313, 4.872], [-15.9067, -9.9547, 10.7278], [-6.8195, -0.7411, 8.7771], [-4.555, -15.3126, 2.9266], [-4.5508, -16.7856, 0.9826], [-4.5289, -4.6317, 2.9121], [-4.5266, -6.1245, 0.955], [-2.2718, -20.6808, 2.9066], [6.8154, -11.4287, 0.9595], [-11.359, -9.94, 6.8401], [-11.3591, -11.4065, 4.8754], [-11.3591, -6.8497, 10.6663], [-11.359, -14.542, 8.8386], [-6.7976, -6.8149, 6.8189], [-6.8299, -14.5546, 4.8732], [-6.8197, -6.8388, 10.7277], [-6.8197, -14.5525, 8.7773], [-4.5012, -1.4161, 6.8606], [-4.5296, -9.2149, 4.8701], [-13.6959, -12.2051, 10.7851], [-4.5407, -9.2127, 8.7788], [-4.5412, -12.1735, 6.8276], [-4.5174, -19.9091, 4.8902], [-4.5407, -12.1787, 10.7261], [-13.6961, -9.1861, 8.7197], [-2.2718, -6.8445, 2.9306], [-2.2718, -14.5514, 0.9891], [-2.2719, -6.8157, 6.8379], [-2.2718, -14.5666, 4.8692], [-11.3591, -17.5237, 10.7381], [-2.2718, -14.5634, 8.7669], [-9.1012, -12.1766, 2.9318], [-0.0422, -9.2794, 0.9417], [-9.1297, -12.1118, 6.8606], [-0.014, -9.2148, 4.8701], [-9.0223, -12.205, 10.7851], [-0.0029, -9.2127, 8.7788], [-6.801, -6.8368, 2.9288], [2.254, -3.8808, 0.9831], [-0.0264, -12.1782, 2.9117], [-0.0025, -19.9135, 0.9744], [-0.0024, -12.1736, 6.8276], [-9.1135, -9.2133, 4.8902], [-9.0902, -1.483, 10.7261], [-9.022, -9.1861, 8.7199], [2.2573, -6.8368, 2.9288], [2.2896, -14.5765, 0.983], [-6.8333, -17.5106, 6.8189], [-6.801, -3.8589, 4.8732], [-6.8112, -17.5346, 10.7277], [-6.8112, -3.8568, 8.7772], [-4.5173, -12.1781, 2.9118], [4.5461, -9.2179, 0.9744], [4.5577, -12.1766, 2.9318], [-4.5014, -9.2795, 0.9416], [-2.2718, -17.5206, 2.9328], [-2.2718, -3.88, 0.964], [-2.2718, -17.5358, 6.8128], [-2.2717, -3.8512, 4.8712]]}}}}, "for reference, copper's vacancy, calculated alike": {"migration barrier, eV": {"r²SCAN": 0.81, "PBEsol": 0.82, "RPBE": 0.69}, "activation energy, with its formation, eV": {"r²SCAN": 1.96, "PBEsol": 2.07, "RPBE": 1.68}}, "doubts": ["Some of these results are doubtful; see the notes after them."], "notes_on_the_results": {"doubts": ["The potential's search left paths untried or unsettled that might be lower along a and along b.", "The search found other magnetic states, lower by up to 0.04 eV in r²SCAN. Their energies are used, but their structures weren't relaxed again. r²SCAN tends to overstate metals' magnetism.", "Among the single defects, which set the chemical potentials: The search found other magnetic states, lower by up to 0.09 eV in r²SCAN. Their energies are used, but their structures weren't relaxed again. r²SCAN tends to overstate metals' magnetism."]}, "run_times": ["r²SCAN relaxation of the crystal, and its stresses in each functional, in our DFT code (4 atoms): 93 s on 16 vCPUs (AMD EPYC).", "r²SCAN relaxation in our DFT code, 2 runs (95 to 96 atoms): 14 to 75 s each on 16 vCPUs (AMD EPYC, Intel Xeon).", "r²SCAN single point, with a search for lower electronic states, in our DFT code, 2 runs (95 to 96 atoms): 173 to 650 s each on 16 vCPUs (AMD EPYC).", "PBEsol single point, with a search for lower electronic states, in our DFT code, 2 runs (95 to 96 atoms): 114 to 127 s each on 16 vCPUs (AMD EPYC).", "RPBE single point, with a search for lower electronic states, in our DFT code (96 atoms): 136 s on 16 vCPUs (AMD EPYC).", "r²SCAN vibrations in our DFT code, 5 runs (95 to 96 atoms): 13 to 420 s each on one H200.", "search for forms and paths on a learned potential (95 atoms): 574 s on 16 vCPUs (Intel Xeon).", "r²SCAN single points on proposed structures in our DFT code, 2 runs (95 atoms): 110 to 184 s each on 16 vCPUs (AMD EPYC).", "r²SCAN climbing-image elastic band in our DFT code, 10 runs (95 atoms): 15 to 30 s each on one H200.", "r²SCAN relaxation in our DFT code, 3 runs (95 atoms): 7 to 10 s each on one H200.", "RPBE single point, with a search for lower electronic states, in our DFT code, 10 runs (95 atoms): 11 to 22 s each on one H200.", "r²SCAN single point, with a search for lower electronic states, in our DFT code, 9 runs (95 atoms): 12 to 34 s each on one H200.", "PBEsol single point, with a search for lower electronic states, in our DFT code, 9 runs (95 atoms): 11 to 19 s each on one H200."]}